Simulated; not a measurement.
{"series": "Core-level shifts of the host's atoms around a guest on a site of Si next to As on a site of Si in silicon", "what_changes": "the guest and the charge, and with them at times the shape or the kind of site", "about": "These values are gathered from the members' own records, and the series may have further members that aren't given here. A pair of members is compared in the methods that have both. The methods disagree on it if two put it in opposite orders, each by more than any stated margin, and it's otherwise too close to tell if one is within that margin. Signs are counted likewise. A percentage is null where the mean size is within the margin. Agreement between methods doesn't show that they're right.", "quantities": [{"quantity": "the Si 2p shift of the defect's own Si, or else of the one whose bonds it changes most, or if our count of bonds finds none, of the one within 5.5 Å that has the largest initial-state shift, against its own site in the perfect crystal (or, if it's on none, the mean of the sites), in eV", "methods_and_checks": ["Each is a ΔSCF shift in VASP, with a whole core hole, on r²SCAN's structure in a cell of 216 sites, and is positive for a higher binding energy. A small v is a vacancy. This method missed its lab check: r²SCAN's shifts of hosts' atoms were a mean 56% off those measured for the same bonds at surfaces, at interfaces and in films, mostly too large at charged defects and too small at neutral ones, and its shifts of guests were 89% off. That of Si–H in silicon had the wrong sign, and no metal's line was checked. In our tests on a few gas molecules, the frozen core of this PAW file for Si made Si 2p shifts about 10% larger than all-electron ΔSCF's in PySCF with bonds to F or Cl, and about 20% with bonds to O. With one k-point, atoms that should be alike beside a deep defect in silicon can differ in their places and shifts, and the most shifted of them is the one given. "], "members": [{"member": "Al_Si–As_Si(0)", "note": "The Si is on or near a site of its own, 2.4 Å from the nearest part of the defect, and has 3 Si at 2.34 to 2.35 Å and 1 Al at 2.41 Å. Another Si's initial-state shift in r²SCAN is the other way, +0.50 eV against this one's -0.55.", "r²SCAN": -0.54, "HSE06": -0.54, "PBEsol": -0.48}, {"member": "As_Si–As_Si(0)", "note": "The Si is on or near a site of its own, 2.4 Å from the nearest part of the defect, and has 3 Si at 2.34 to 2.36 Å and 1 As at 2.40 Å. Another Si's initial-state shift in r²SCAN is the other way, -0.15 eV against this one's +0.28.", "r²SCAN": 0.24, "HSE06": 0.24, "PBEsol": 0.21}], "agreement": {"margin": 0.1, "all methods": {"on_each_member's_sign": {"agree": 2, "disagree": 0}, "on_each_pair's_order": {"agree": 1, "disagree": 0}}, "HSE06 against r²SCAN": {"on_each_member's_sign": {"agree": 2, "disagree": 0}, "on_each_pair's_order": {"agree": 1, "disagree": 0}, "mean_difference": 0.0, "mean_absolute_difference_as_percent_of_the_mean_size": 0.0, "mean_absolute_difference_in_changes_between_members_as_percent_of_their_mean_size": 0.0}, "PBEsol against r²SCAN": {"on_each_member's_sign": {"agree": 2, "disagree": 0}, "on_each_pair's_order": {"agree": 1, "disagree": 0}, "mean_difference": 0.015, "mean_absolute_difference_as_percent_of_the_mean_size": 11.5, "mean_absolute_difference_in_changes_between_members_as_percent_of_their_mean_size": 11.5}}}]}